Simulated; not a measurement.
{"material": "Fm-3m LaMg₃(111) on Fm-3m Na₂O(111)", "family": "metals on semiconductors and insulators", "design": {"substrate": "Na2O", "film": "LaMg3", "fit": 1}, "method": "One abrupt interface between two stoichiometric slabs in vacuum, at 0 K, with the film strained to the substrate. Indices are on the axes of each space group's standard setting. Each crystal was relaxed beforehand in r²SCAN+rVV10 in VASP. The learned potential PET-MAD ranked its faces and endings, and with D3 chose the arrangement, and but for magnetic metals and some other magnets set the film's thinning and inner displacements and each slab's far face, which DFT holds as they are. r²SCAN+rVV10 in our DFT code (PAW, 480 eV, dipole correction) relaxed up to 6 Å on each side of the interface, and the same atoms of each slab alone, for up to three pairs of endings. The values are those of the pair with the highest work of separation less the cost of its two cuts, which is the potential's less what the bare slabs gain in DFT. Band edges are those of the unstrained bulk crystals in HSE06, plus any spin–orbit shift from r²SCAN in VASP, lined up by the atoms' potentials in each slab's middle, and followed to the interface along any field there.", "check_against_measurements": {"summary": "The barriers were compared with published measurements on 249 pairs, whatever face was measured and with a pair's two barriers related by its measured gap, and were 0.45 eV off for electrons and 0.53 for holes (root mean square), with the largest misses on wide gaps. Their differences between two substrates under one metal beat predicting none, though for electrons only narrowly without the gaps of over 5 eV, but those between two metals on one substrate didn't: they were 0.44 eV off against 0.38, though 70% of those measured at 0.2 eV or more had the right sign. The works were compared with those of 62 pairs, mostly from liquid drops on ceramics or glass and then raised by 28% (the median by which the solid metals' calculated surface energies exceed their liquids' measured surface tensions), and were 0.76 J/m² too high on average, most of all on nitrides, SiC and diamond, and their differences were worse than predicting none (1.04 against 0.54 J/m²). The dipole is unchecked. Where two metals' barriers were calculated to differ by 0.65 eV or more, the measured difference was typically a third of that, so a ranking of metals is the calculation's, and may not hold in real contacts. The 25 electron barriers that were calculated at 0.6 eV or less, with 1.5 eV or more for holes, were 0.5 eV too low on average. About a fifth of the library was added after this comparison: most of its magnets, ordered alloys and semimetals, every crystal of over 24 atoms, and those with Pr, Nd or a noble gas. Eleven electron barriers with those metals, seven of them Cr's, were then 0.77 eV off, or 0.43 without Cr on BN, which was 2.2 eV too low. Three more were stopped unfinished.", "properties": {"electron barrier": {"bar": "missed, with an error in a change of substrate of 0.63 eV, against a bar of 0.40 and 1.31 for predicting no change", "least_change_taken_as_resolved": "0.65 eV"}, "hole barrier": {"bar": "missed, with an error in a change of substrate of 0.80 eV, against a bar of 0.40 and 1.71 for predicting no change", "least_change_taken_as_resolved": "0.8 eV"}}, "failed": {"a barrier's change between two metals on one substrate": "an error of 0.44 eV, against a bar of 0.40 and 0.38 for predicting no change", "work of separation": "an error in a change of 1.04 J/m², against a bar of 0.45 and 0.54 for predicting no change"}}, "known_limit": "Against measurements of liquid metals on crystals with a gap, this method's works of separation did worse than predicting no change. They are those of ideal, clean faces, and can be many times the measured ones, above all on diamond, SiC and nitrides. Our DFT code often warns that a k-mesh, which is shifted off Γ, lacks the crystal's symmetry. For 107 bulk crystals with that warning, the HSE06 gaps were within 0.1 eV of VASP's. Its effect on the slabs is untested.", "warnings": ["Nothing tests how far the two crystals would react in time, or whether this interface could be grown. Other faces, endings or oxygen contents can give very different values."], "caution": "Some of these results are doubtful; see the notes after them.", "substrate": {"formula": "Na2O", "space_group": "Fm-3m", "lattice_lengths_A": [5.461, 5.461, 5.461], "face": "(111)", "cells_in_the_ending": 1, "outer_planes_before_relaxing": "Na, O at 0.8 Å, Na at 1.6 Å", "on_the_relaxed_bare_face": "each element's outermost atom lies at a depth of 0.0 Å for Na and 0.8 Å for O", "hse06_gap_eV": 3.59, "r2scan_rvv10_gap_without_spin_orbit_coupling_eV": 2.64, "spin_orbit_coupling_included": false, "bare_ionisation_energy_eV": 3.93, "bare_electron_affinity_eV": 0.34}, "film": {"formula": "LaMg3", "space_group": "Fm-3m", "lattice_lengths_A": [7.47, 7.47, 7.47], "face": "(111)", "cells_in_the_ending": 1, "outer_planes_before_relaxing": "La, Mg at 1.1 Å, Mg at 2.2 Å", "on_the_relaxed_bare_face": "each element's outermost atom lies at a depth of 0.0 Å for La and 1.3 Å for Mg", "note": "The lattice lengths are the unstrained crystal's, and the bare levels the strained film's.", "bare_work_function_eV": 2.34}, "fit": "4 cells of LaMg₃(111) on 7 of Na₂O(111), with [1-10] along [2-31], in 90.4 Å² and 174 atoms; the film is strained by −3.3% and −3.3% in the plane and +2.5% along its normal", "values": {"electron_barrier_eV": 0.07, "hole_barrier_eV": 3.52, "work_of_separation_J_per_m2": 1.08, "shortest_distance_across_A": 2.22, "interface_dipole_eV": 1.92}, "standard_errors": {"electron_barrier_eV": 0.2, "hole_barrier_eV": 0.2, "interface_dipole_eV": 0.2}, "definitions": {"electron_barrier_eV": "The substrate's conduction edge less the Fermi level.", "hole_barrier_eV": "The Fermi level less the substrate's valence edge.", "work_of_separation_J_per_m2": "The energy to part the interface into two relaxed slabs, with the film still strained.", "shortest_distance_across_A": "The shortest distance between an atom of the substrate and one of the film.", "interface_dipole_eV": "How far joining raises the film's levels against the substrate's, from where a common vacuum level puts them.", "standard_errors": "Rough allowances for tied endings, a field in a slab, charge in r²SCAN's bands or a semimetal's gap on the k-mesh. They aren't statistical, and leave out the method's own error."}, "search": ["the learned potential PET-MAD, with D3's dispersion, relaxed 48 placings of 3 pairs of endings, and has a work of separation of 1.36 J/m² for this one", "Na₂O ends, before relaxing and in one cell of its face, in Na, O at 0.8 Å, Na at 1.6 Å", "LaMg₃ ends, before relaxing and in one cell of its face, in La, Mg at 1.1 Å, Mg at 2.2 Å"], "other_endings": ["in the same DFT with LaMg₃ ending in Mg, La at 1.1 Å, Mg at 2.2 Å, which ranks 0.22 J/m² behind: electron barrier 0.52 eV, hole barrier 3.07 eV, dipole +2.65 eV and work of separation 0.81 J/m², with a bare work function of 3.51 eV for LaMg₃ and Mg–O nearest across (its joined cell's furthest atom, of Mg, moved 3.46 Å; less sure, for a rearranged joined cell, a rearranged bare slab and a slab that may have changed form)", "in the same DFT with LaMg₃ ending in Mg, Mg at 1.1 Å, Mg at 2.2 Å, which ranks 0.28 J/m² behind: electron barrier 0.23 eV, hole barrier 3.36 eV, dipole +2.37 eV and work of separation 0.80 J/m², with a bare work function of 2.95 eV for LaMg₃ and Mg–O nearest across (its joined cell's furthest atom, of Na, moved 0.99 Å; less sure, for a field in a slab)"], "bonding": "shortest distance across 2.22 Å (La–O, the film's atom first); contacts within 1.17 times their covalent radii and 0.7 Å of both atoms' shortest: La–O 4.4 per nm² at 2.22–2.26 Å, Mg–Na 5.5 per nm² at 2.91–3.51 Å", "structure": {"cell_A": [[-1.931, 10.032, 0.0], [-7.723, -6.688, 0.0], [0.0, 0.0, 44.8]], "symbols": "Na O Na Na O Na Na O Na Na O Na Na O Na Na O Na Na O Na Na O Na Na O Na Na O Na Na O Na Na O Na Na O Na Na O Na Na O Na Na O Na Na O Na Na O Na Na O Na Na O Na Na O Na Na O Na Na O Na Na O Na Na O Na Na O Na Na O Na Na O Na Na O Na Na O Na Na O Na Na O Na Na O Na Na O Na Na O Na Na O Na Na O Na Na O Na Na O Na Na O Na Na O Na Na O Na Mg Mg Mg La Mg Mg Mg La Mg Mg Mg La Mg Mg Mg La Mg Mg Mg La Mg Mg Mg La Mg Mg Mg La Mg Mg Mg La Mg Mg Mg La Mg Mg Mg La Mg Mg Mg La Mg Mg Mg La", "substrate_atoms": 126, "positions_from_the_learned_potential_A": [[-5.79, -3.35, 6.63], [-3.86, -2.23, 7.45], [-5.79, -1.12, 8.26], [-3.86, -2.23, 9.83], [-5.79, -1.12, 10.61], [-5.79, -3.34, 11.4], [-5.79, -1.11, 12.98], [-5.79, -3.34, 13.76], [-3.86, -2.23, 14.55], [-5.79, -3.34, 16.13], [-3.86, -2.23, 16.92], [-5.79, -1.11, 17.71], [-3.79, -2.24, 19.23], [-5.72, -1.11, 20.03], [-5.7, -3.35, 20.65], [-5.57, -1.19, 22.31], [-5.73, -3.27, 23.01], [-3.83, -2.65, 24.15], [-7.72, -0.01, 6.63], [-5.79, 1.11, 7.45], [-7.72, 2.23, 8.26], [-5.79, 1.11, 9.83], [-7.72, 2.23, 10.61], [-7.72, -0.0, 11.4], [-7.72, 2.23, 12.98], [-7.72, -0.0, 13.76], [-5.79, 1.11, 14.55], [-7.72, -0.0, 16.13], [-5.79, 1.11, 16.92], [-7.72, 2.23, 17.71], [-5.8, 1.11, 19.23], [-7.76, 2.27, 20.17], [-7.63, 0.02, 20.8], [-8.01, 2.21, 22.53], [-7.27, 0.11, 23.05], [-7.49, 1.05, 25.05], [-3.86, -0.01, 6.63], [-1.93, 1.11, 7.45], [-3.86, 2.23, 8.26], [-1.93, 1.11, 9.83], [-3.86, 2.23, 10.61], [-3.86, -0.0, 11.4], [-3.86, 2.23, 12.98], [-3.86, -0.0, 13.76], [-1.93, 1.11, 14.55], [-3.86, -0.0, 16.13], [-1.93, 1.11, 16.92], [-3.86, 2.23, 17.71], [-1.91, 1.1, 19.23], [-3.93, 2.21, 20.21], [-3.8, 0.01, 20.74], [-5.39, 1.46, 22.87], [-3.83, -0.2, 23.57], [-2.12, 1.27, 23.13], [-5.79, 3.34, 6.63], [-3.86, 4.46, 7.45], [-5.79, 5.57, 8.26], [-3.86, 4.46, 9.83], [-5.79, 5.57, 10.61], [-5.79, 3.34, 11.4], [-5.79, 5.57, 12.98], [-5.79, 3.34, 13.76], [-3.86, 4.46, 14.55], [-5.79, 3.34, 16.13], [-3.86, 4.46, 16.92], [-5.79, 5.57, 17.71], [-3.9, 4.47, 19.2], [-5.78, 5.52, 20.03], [-5.84, 3.34, 20.77], [-5.92, 5.54, 22.33], [-6.11, 3.55, 23.51], [-3.75, 4.0, 23.29], [-9.65, 3.34, 6.63], [-7.72, 4.46, 7.45], [-7.72, -4.46, 8.26], [-7.72, 4.46, 9.83], [-7.72, -4.46, 10.61], [0.0, 0.0, 11.4], [-7.72, -4.46, 12.98], [0.0, 0.0, 13.76], [-7.72, 4.46, 14.55], [0.0, 0.0, 16.13], [-7.72, 4.46, 16.92], [-7.72, -4.46, 17.71], [-7.77, 4.43, 19.24], [-7.8, -4.4, 20.12], [-0.07, 0.09, 20.92], [-7.73, -3.46, 22.19], [-0.32, -0.19, 23.41], [-6.55, -5.17, 23.87], [-1.93, 3.34, 6.63], [-7.72, -2.23, 7.45], [-1.92, 5.57, 8.26], [-7.72, -2.23, 9.83], [-1.93, 5.57, 10.61], [-1.93, 3.34, 11.4], [-1.93, 5.57, 12.98], [-1.93, 3.34, 13.76], [-7.72, -2.23, 14.55], [-1.93, 3.34, 16.13], [-7.72, -2.23, 16.92], [-1.93, 5.57, 17.71], [-7.72, -2.19, 19.22], [-1.88, 5.55, 20.16], [-2.09, 3.38, 20.7], [-1.68, 5.88, 22.7], [-1.58, 3.48, 23.72], [-6.99, -1.85, 24.37], [-3.86, 6.68, 6.63], [-1.93, 7.8, 7.45], [-1.92, -1.12, 8.26], [-1.93, 7.8, 9.83], [-1.93, -1.12, 10.61], [-3.86, 6.69, 11.4], [-1.93, -1.11, 12.98], [-3.86, 6.69, 13.76], [-1.93, 7.8, 14.55], [-3.86, 6.69, 16.13], [-1.93, 7.8, 16.92], [-1.93, -1.11, 17.71], [-1.93, 7.82, 19.31], [-1.92, -1.12, 20.17], [-3.82, 6.54, 20.85], [-1.96, -1.49, 22.5], [-3.92, 6.31, 23.18], [-3.06, 6.06, 25.3], [-6.98, 2.17, 38.17], [-6.98, -5.63, 36.91], [-2.16, 8.3, 36.7], [-6.98, 2.18, 35.08], [-6.98, -5.63, 33.78], [-2.16, 8.31, 32.84], [-6.98, 2.18, 31.82], [-6.98, -5.68, 30.59], [-2.17, 8.26, 28.95], [-7.01, 2.15, 28.41], [-6.82, -5.44, 27.4], [-2.62, 9.3, 25.52], [-6.02, -2.84, 38.17], [-7.95, -0.61, 36.91], [-1.19, 3.29, 36.7], [-6.02, -2.84, 35.08], [-7.95, -0.61, 33.78], [-1.19, 3.29, 32.84], [-6.02, -2.84, 31.82], [-7.96, -0.56, 30.62], [-1.16, 3.3, 29.37], [-6.03, -2.76, 28.49], [-8.02, -0.67, 27.4], [-1.5, 3.11, 25.93], [-3.12, 5.52, 38.17], [-3.12, -2.29, 36.91], [-6.02, 4.96, 36.7], [-3.12, 5.52, 35.08], [-3.12, -2.28, 33.78], [-6.02, 4.96, 32.84], [-3.12, 5.52, 31.82], [-3.1, -2.27, 30.58], [-6.03, 4.96, 29.15], [-3.13, 5.43, 28.57], [-3.17, -2.52, 27.37], [-5.99, 4.2, 25.62], [-2.16, 0.5, 38.17], [-4.09, 2.73, 36.91], [-5.05, -0.06, 36.7], [-2.16, 0.51, 35.08], [-4.09, 2.74, 33.78], [-5.05, -0.05, 32.84], [-2.16, 0.51, 31.82], [-4.11, 2.73, 30.68], [-5.06, -0.04, 29.2], [-2.13, 0.54, 28.49], [-4.12, 2.72, 27.62], [-4.31, 0.13, 25.74]], "relaxed_positions_A": [[-5.79, -3.35, 6.63], [-3.86, -2.23, 7.45], [-5.79, -1.12, 8.26], [-3.86, -2.23, 9.83], [-5.79, -1.12, 10.61], [-5.79, -3.34, 11.4], [-5.79, -1.11, 12.98], [-5.79, -3.34, 13.76], [-3.86, -2.23, 14.55], [-5.79, -3.34, 16.13], [-3.86, -2.23, 16.92], [-5.79, -1.11, 17.71], [-3.78, -2.22, 19.28], [-5.71, -1.1, 20.01], [-5.7, -3.35, 20.67], [-5.58, -1.16, 22.32], [-5.73, -3.27, 22.97], [-3.87, -2.72, 24.2], [-7.72, -0.01, 6.63], [-5.79, 1.11, 7.45], [-7.72, 2.23, 8.26], [-5.79, 1.11, 9.83], [-7.72, 2.23, 10.61], [-7.72, 0.0, 11.4], [-7.72, 2.23, 12.98], [-7.72, 0.0, 13.76], [-5.79, 1.11, 14.55], [-7.72, 0.0, 16.13], [-5.79, 1.11, 16.92], [-7.72, 2.23, 17.71], [-5.79, 1.11, 19.26], [-7.77, 2.28, 20.15], [-7.65, 0.01, 20.82], [-8.0, 2.23, 22.59], [-7.29, 0.11, 23.03], [-7.51, 0.91, 25.09], [-3.86, -0.01, 6.63], [-1.93, 1.11, 7.45], [-3.86, 2.23, 8.26], [-1.93, 1.11, 9.83], [-3.86, 2.23, 10.61], [-3.86, 0.0, 11.4], [-3.86, 2.23, 12.98], [-3.86, 0.0, 13.76], [-1.93, 1.11, 14.55], [-3.86, 0.0, 16.13], [-1.93, 1.11, 16.92], [-3.86, 2.23, 17.71], [-1.92, 1.11, 19.26], [-3.91, 2.23, 20.09], [-3.79, 0.07, 20.86], [-5.42, 1.45, 23.21], [-3.86, -0.23, 23.63], [-2.14, 1.27, 23.41], [-5.79, 3.34, 6.63], [-3.86, 4.46, 7.45], [-5.79, 5.57, 8.26], [-3.86, 4.46, 9.83], [-5.79, 5.57, 10.61], [-5.79, 3.34, 11.4], [-5.79, 5.57, 12.98], [-5.79, 3.34, 13.76], [-3.86, 4.46, 14.55], [-5.79, 3.34, 16.13], [-3.86, 4.46, 16.92], [-5.79, 5.57, 17.71], [-3.91, 4.46, 19.21], [-5.78, 5.51, 20.02], [-5.82, 3.3, 20.85], [-5.92, 5.52, 22.35], [-6.21, 3.58, 23.58], [-3.77, 4.02, 23.47], [-9.65, 3.34, 6.63], [-7.72, 4.46, 7.45], [-7.72, -4.46, 8.26], [-7.72, 4.46, 9.83], [-7.72, -4.46, 10.61], [0.0, 0.0, 11.4], [-7.72, -4.46, 12.98], [0.0, 0.0, 13.76], [-7.72, 4.46, 14.55], [0.0, 0.0, 16.13], [-7.72, 4.46, 16.92], [-7.72, -4.46, 17.71], [-7.77, 4.42, 19.28], [-7.8, -4.4, 20.1], [-0.1, 0.11, 20.99], [-7.75, -3.53, 22.21], [-0.31, -0.15, 23.47], [-6.5, -5.14, 23.93], [-1.93, 3.34, 6.63], [-7.72, -2.23, 7.45], [-1.92, 5.57, 8.26], [-7.72, -2.23, 9.83], [-1.93, 5.57, 10.61], [-1.93, 3.34, 11.4], [-1.93, 5.57, 12.98], [-1.93, 3.34, 13.76], [-7.72, -2.23, 14.55], [-1.93, 3.34, 16.13], [-7.72, -2.23, 16.92], [-1.93, 5.57, 17.71], [-7.73, -2.2, 19.25], [-1.89, 5.55, 20.09], [-2.13, 3.4, 20.77], [-1.65, 5.86, 22.84], [-1.55, 3.49, 23.77], [-6.95, -1.9, 24.4], [-3.86, 6.68, 6.63], [-1.93, 7.8, 7.45], [-1.92, -1.12, 8.26], [-1.93, 7.8, 9.83], [-1.93, -1.12, 10.61], [-3.86, 6.69, 11.4], [-1.93, -1.11, 12.98], [-3.86, 6.69, 13.76], [-1.93, 7.8, 14.55], [-3.86, 6.69, 16.13], [-1.93, 7.8, 16.92], [-1.93, -1.11, 17.71], [-1.94, 7.83, 19.35], [-1.93, -1.11, 20.18], [-3.8, 6.52, 20.88], [-1.96, -1.51, 22.62], [-3.92, 6.28, 23.15], [-3.15, 6.11, 25.34], [-6.97, 2.16, 38.32], [-6.97, -5.64, 37.05], [-2.14, 8.29, 36.85], [-6.97, 2.17, 35.23], [-6.97, -5.64, 33.92], [-2.14, 8.3, 32.99], [-6.97, 2.17, 31.96], [-6.98, -5.68, 30.73], [-2.15, 8.25, 29.15], [-7.01, 2.15, 28.54], [-6.86, -5.39, 27.55], [-2.51, 9.32, 25.62], [-6.0, -2.85, 38.32], [-7.93, -0.63, 37.05], [-1.18, 3.28, 36.85], [-6.0, -2.85, 35.23], [-7.93, -0.62, 33.92], [-1.18, 3.28, 32.99], [-6.0, -2.85, 31.96], [-7.94, -0.59, 30.78], [-1.14, 3.29, 29.45], [-5.98, -2.75, 28.54], [-7.97, -0.63, 27.51], [-1.45, 3.16, 26.0], [-3.11, 5.51, 38.32], [-3.1, -2.3, 37.05], [-6.0, 4.95, 36.85], [-3.11, 5.51, 35.23], [-3.1, -2.29, 33.92], [-6.0, 4.95, 32.99], [-3.11, 5.51, 31.96], [-3.09, -2.25, 30.71], [-6.02, 4.96, 29.29], [-3.09, 5.43, 28.67], [-3.09, -2.57, 27.46], [-6.08, 4.13, 25.73], [-2.14, 0.49, 38.32], [-4.07, 2.72, 37.05], [-5.04, -0.07, 36.85], [-2.14, 0.5, 35.23], [-4.07, 2.72, 33.92], [-5.04, -0.06, 32.99], [-2.14, 0.49, 31.96], [-4.07, 2.72, 30.76], [-5.05, -0.04, 29.33], [-2.1, 0.53, 28.66], [-4.09, 2.69, 27.68], [-4.25, 0.02, 25.84]], "largest_force_eV_per_A": 0.039}, "notes_on_the_results": {"warnings": ["The Fermi level has reached r²SCAN's own conduction band, whose carriers hold it back, so the barriers are less sure. The edges are read just behind the relaxed atoms.", "The joined cell has rearranged, moving an atom of Na in Na₂O by 2.5 Å and an atom of La in LaMg₃ by 1.3 Å, and another search could end elsewhere.", "The crystals have begun to react or mix, and the values include that. These atoms have lost at least half of their shortest bonds to their own crystal, and are bonded to the other: 2 Na of Na₂O (from O to Mg)."]}, "run_times": ["structure search with the learned potential PET-MAD and D3 (174 atoms): 641 s on 16 vCPUs (AMD EPYC).", "r²SCAN+rVV10 potentials and edges of a bulk crystal in our DFT code (3 atoms): 9 s on 16 vCPUs (AMD EPYC).", "HSE06 band edges of a bulk crystal in our DFT code (3 atoms): 6 s on 16 vCPUs (Intel Xeon).", "r²SCAN+rVV10 relaxation of a slab in our DFT code, 4 runs (48 to 174 atoms): 106 to 1,412 s each on 16 vCPUs (AMD EPYC).", "r²SCAN+rVV10 single point of a slab in our DFT code, 4 runs (48 to 174 atoms): 125 to 3,515 s each on 16 vCPUs (AMD EPYC, Intel Xeon).", "r²SCAN+rVV10 relaxation of a slab in our DFT code, 2 runs (48 to 126 atoms): 79 to 188 s each on 16 vCPUs (Intel Xeon).", "r²SCAN+rVV10 single point of a slab in our DFT code, 3 runs (48 to 174 atoms): 56 to 421 s each on 16 vCPUs (AMD EPYC, Intel Xeon).", "r²SCAN+rVV10 relaxation of a slab in our DFT code (174 atoms): 622 s on 16 vCPUs (AMD EPYC)."]}